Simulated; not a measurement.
{"formula": "VSe3", "space_group": "P2_1/m", "property": "a calculation that gave no result", "of": {"calculation": "the vibrations' shifts with pressure"}, "method": {"name": "the vibrations' shifts with pressure, for the crystal as relaxed in r²SCAN+rVV10", "program": "dft"}, "notes": ["The remaining notes are on the crystal's structure and ground state.", "A non-collinear magnetic order, of which none was calculated, may be lower.", "Without a U, r²SCAN+rVV10 can turn an insulating sulfide or selenide with moments into a metal, as r²SCAN did GaV₄S₈ in our tests, though most such metals had no gap in HSE06 either.", "r²SCAN+rVV10 can give a metal moments that are too large, or that the real one lacks, and can choose the wrong order."], "caution": "The crystal's structure or ground state is in some doubt; see the notes after the results.", "structure": {"cell": {"a": 10.049, "b": 3.452, "c": 10.523, "beta": 107.21}, "sites": [["V", "2e", 0.0192, 0.25, 0.3222], ["V", "2e", 0.3596, 0.25, 0.7689], ["Se", "2e", 0.1209, 0.25, 0.5908], ["Se", "2e", 0.4434, 0.25, 0.1359], ["Se", "2e", 0.5494, 0.25, 0.3656], ["Se", "2e", 0.7718, 0.25, 0.1417], ["Se", "2e", 0.7829, 0.25, 0.6432], ["Se", "2e", 0.9445, 0.25, 0.8483]], "relaxed_in": "r²SCAN+rVV10", "starting_structure": "a guess, made by putting other elements into another crystal's structure, and relaxing or resizing it with learned potentials"}, "ground_state": {"method": "r²SCAN+rVV10", "program": "dft", "energy_above_hull_meV_per_atom": 48, "magnetic_order": "antiferromagnetic"}, "notes_on_the_results": {"notes": ["It was stopped before it finished.", "The remaining notes are on the crystal's structure and ground state.", "In its magnetic order, a distortion shifts atoms by up to 0.01 Å, which is averaged out in the structure that is given."]}, "run_times": {"this_calculation": ["r²SCAN+rVV10 relaxation in a fixed cell, 11 runs (32 atoms, 128 k-points, spin-polarised): from 2.7 min (3 steps) to 5.9 min (6 steps) on 16 vCPUs (AMD EPYC), summing to 45 min.", "r²SCAN+rVV10 finite-difference Γ-point phonons with their ground state, unfinished (32 atoms, 128 k-points, spin-polarised): 20 h on 16 vCPUs (Intel Xeon).", "Together these used 332 vCPU-hours."]}}